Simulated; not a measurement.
{"formula": "CoPt3Te8", "space_group": "C2/m", "property": "orbital make-up of the electronic states", "method": {"name": "r²SCAN+rVV10, with Löwdin's projections of the states", "program": "our DFT code", "known_error": "In our tests on 61 crystals, our DFT code and VASP agreed within 0.05 eV on a centre and 1 point on a share nine times in ten, but another choice of orbitals often changes a share by 10 to 60% of itself, and typically moves a centre by 0.1 eV, or by 0.3 for an early metal's d and 0.7 for a metal's p."}, "notes": ["Our DFT code projects the states on free atoms' orbitals, made orthogonal by Löwdin's method, and our own script averages over energy, so counts and shares are approximate.", "A shell's centre is the mean energy of the middle 80% of its filled states, over all its element's atoms, and its marks are the means around their 10% and 90% points. Its count includes its share of the bonds, so a formally empty shell has one too.", "Energies are from the Fermi level, and states are counted down to −12 eV, or −17 for Te 5s and Te 5p. A shell may have gaps between its marks, so its centre is a mean and needn't be a level. Weight in a distant band can pull a mark far out, and the centre too.", "Densities of states are of both spins, and are converged to about 5%, except beside narrow peaks and in dips. Those at the Fermi level are averaged over about 0.1 eV, so beside a steep edge they take in its tail.", "The rest of the states lies in shells that aren't named, such as most elements' outer s, or in no orbital, as between the atoms. Most metals' empty p shells aren't projected on, so their neighbours' counts and shares take in part of that weight.", "These states are calculated without spin–orbit coupling, which would split Pt 5d and Te 5p."], "structure": {"cell": {"a": 10.661, "b": 7.97, "c": 8.733, "beta": 127.8}, "sites": [["Co", "2a", 0, 0, 0], ["Pt", "2b", 0, 0.5, 0], ["Pt", "4f", 0.25, 0.25, 0.5], ["Te", "4i", 0.2057, 0, 0.6659], ["Te", "4i", 0.2853, 0, 0.3204], ["Te", "8j", 0.045, 0.2395, 0.8414]], "relaxed_in": "r²SCAN+rVV10", "starting_structure": "a guess, made by putting other elements into another crystal's structure, and relaxing or resizing it with learned potentials"}, "values": {"filled_shells": {"Co 3d": {"electrons_per_atom": 8.0, "centre_eV": -1.88, "lower_mark_eV": -3.6, "upper_mark_eV": -1.0}, "Pt 5d": {"electrons_per_atom": 8.8, "centre_eV": -4.27, "lower_mark_eV": -6.0, "upper_mark_eV": -2.4}, "Te 5s": {"electrons_per_atom": 1.9, "centre_eV": -11.89, "lower_mark_eV": -13.3, "upper_mark_eV": -7.0}, "Te 5p": {"electrons_per_atom": 4.1, "centre_eV": -3.72, "lower_mark_eV": -6.4, "upper_mark_eV": -1.0}}, "states_at_the_fermi_level_per_eV_per_atom": 0.19, "mean_states_per_eV_per_atom_in_ranges_from_the_fermi_level": {"−1.5 to 0 eV": 0.54, "−0.3 to 0 eV": 0.2, "0 to 0.3 eV": 0.25, "0 to 1.5 eV": 0.51}, "shares_at_the_fermi_level_percent": {"Te 5p": 71, "Pt 5d": 11, "Co 3d": 9, "Te 5s": 4, "the rest": 5}, "states_at_the_fermi_level_per_eV_per_atom_of_its_element": {"Co 3d": 0.21, "Pt 5d": 0.086, "Te 5s": 0.011, "Te 5p": 0.2}}, "ground_state": {"method": "r²SCAN+rVV10", "program": "our DFT code", "energy_above_hull_meV_per_atom": 0, "magnetic_order": "none"}, "notes_on_the_results": {"notes": ["Within 1.5 eV of the Fermi level the density of states, per eV and atom and averaged over about 0.1 eV, is highest (0.98) at −1.25 eV. Within 1.5 eV of the Fermi level it is lowest (0.19) at +0.05 eV."]}, "run_times": {"this_property": ["Our DFT code, r²SCAN+rVV10 single point with density of states (12 atoms, 6×6×6 k-mesh, 12×12×12 k-mesh for the density of states): 67 s on 16 vCPUs (AMD EPYC)."]}}